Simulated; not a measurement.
{"material": "Fm-3m CaO(100) on Pmc2₁ ScAlN₂(010) [wurtzite (10-10)]", "family": "junctions of semiconductors and insulators", "design": {"substrate": "ScAlN2", "film": "CaO", "fit": 1}, "method": "One abrupt interface between two stoichiometric slabs in vacuum, at 0 K, with the film strained to the substrate. Indices are on the axes of each space group's standard setting. Each crystal was relaxed beforehand in r²SCAN+rVV10 in VASP. The learned potential PET-MAD ranked its faces and endings, and with D3 chose the arrangement, and but for magnetic metals and some other magnets set the film's thinning and inner displacements and each slab's far face, which DFT holds as they are. r²SCAN+rVV10 in our DFT code (PAW, 480 eV, dipole correction) relaxed up to 6 Å on each side of the interface, and the same atoms of each slab alone, for up to three pairs of endings. The values are those of the pair with the highest work of separation less the cost of its two cuts, which is the potential's less what the bare slabs gain in DFT. Band edges are those of the unstrained bulk crystals in HSE06, plus any spin–orbit shift from r²SCAN in VASP, lined up by the atoms' potentials in each slab's middle, and followed to the interface along any field there.", "check_against_measurements": {"summary": "The valence offsets were compared with published measurements on 103 pairs, whatever face was measured, and the conduction offsets on 40, many of them derived from measured gaps. They were 0.91 and 0.93 eV off (root mean square). Half of the valence offsets were within 0.38 eV, but 19 missed by over 1 eV, and the worst by 3.9 eV. Sorted afterwards, those with a face that is said to be made neutral by a partly filled plane, or with a warning of a field, did no better than predicting no change, and those with a gap of over 6 eV were about 1.2 eV off. The work and the dipole are unchecked. About a fifth of the library was added after this comparison: most of its magnets, ordered alloys and semimetals, every crystal of over 24 atoms, and those with Pr, Nd or a noble gas.", "properties": {"valence offset": {"bar": "missed, with a mean error in a change of 0.92 eV, against a bar of 0.35 and 1.76 for predicting no change", "least_change_taken_as_resolved": "0.95 eV"}, "conduction offset": {"bar": "missed, with a mean error in a change of 0.70 eV, against a bar of 0.35 and 1.42 for predicting no change", "least_change_taken_as_resolved": "0.95 eV"}}}, "known_limit": "Our DFT code often warns that a k-mesh, which is shifted off Γ, lacks the crystal's symmetry. For 107 bulk crystals with that warning, the HSE06 gaps were within 0.1 eV of VASP's. Its effect on the slabs is untested.", "warnings": ["Under this face, ScAlN₂'s ordered cell has planes with unlike shares of Sc and Al, where a random alloy's are alike. So its bare levels and the values belong to this ordering and ending, and needn't be the alloy's.", "ScAlN₂ is a small ordered cell, which stands for a crystal whose mixed atoms are usually disordered. Its gap and band edges may differ from a random one's by a few tenths of an eV.", "Nothing tests how far the two crystals would react in time, or whether this interface could be grown. Other faces, endings or oxygen contents can give very different values."], "substrate": {"formula": "ScAlN2", "space_group": "Pmc2_1", "lattice_lengths_A": [3.322, 5.916, 4.934], "face": "(010)", "cells_in_the_ending": 1, "outer_planes_before_relaxing": "ScN, AlN at 1.0 Å, AlN at 2.8 Å", "on_the_relaxed_bare_face": "each element's outermost atom lies at a depth of 0.0 Å for Sc, 0.0 Å for N and 0.9 Å for Al", "hse06_gap_eV": 4.21, "r2scan_rvv10_gap_without_spin_orbit_coupling_eV": 3.37, "spin_orbit_coupling_included": false, "bare_ionisation_energy_eV": 4.51, "bare_electron_affinity_eV": 0.3}, "film": {"formula": "CaO", "space_group": "Fm-3m", "lattice_lengths_A": [4.793, 4.793, 4.793], "face": "(100)", "cells_in_the_ending": 1, "outer_planes_before_relaxing": "CaO, CaO at 2.4 Å", "on_the_relaxed_bare_face": "each element's outermost atom lies at a depth of 0.0 Å for Ca and 0.0 Å for O", "note": "The lattice lengths are the unstrained crystal's, and the bare levels the strained film's.", "hse06_gap_eV": 5.31, "r2scan_rvv10_gap_without_spin_orbit_coupling_eV": 4.16, "spin_orbit_coupling_included": false, "bare_ionisation_energy_eV": 4.98, "bare_electron_affinity_eV": -0.33}, "fit": "3 cells of CaO(100) on 2 of ScAlN₂(010), with [011] along [100], in 32.8 Å² and 112 atoms; the film is strained by −2.0% and −2.9% in the plane and +1.5% along its normal", "values": {"valence_offset_eV": -1.39, "conduction_offset_eV": -0.29, "work_of_separation_J_per_m2": 1.35, "shortest_distance_across_A": 2.19, "interface_dipole_eV": -0.93, "alignment": "staggered (type II), with the lower conduction edge in CaO and the higher valence edge in ScAlN₂"}, "standard_errors": {}, "definitions": {"valence_offset_eV": "The film's valence edge less the substrate's.", "conduction_offset_eV": "The film's conduction edge less the substrate's.", "work_of_separation_J_per_m2": "The energy to part the interface into two relaxed slabs, with the film still strained.", "shortest_distance_across_A": "The shortest distance between an atom of the substrate and one of the film.", "interface_dipole_eV": "How far joining raises the film's levels against the substrate's, from where a common vacuum level puts them."}, "search": ["the learned potential PET-MAD, with D3's dispersion, relaxed 32 placings, and has a work of separation of 1.51 J/m² for this one", "ScAlN₂ ends, before relaxing and in one cell of its face, in ScN, AlN at 1.0 Å, AlN at 2.8 Å", "CaO ends, before relaxing and in one cell of its face, in CaO, CaO at 2.4 Å", "ScAlN₂'s indices are on its ordered cell's axes, and its (010) is the (10-10) face of its parent wurtzite"], "other_endings": [], "bonding": "shortest distance across 2.19 Å (O–Sc, the film's atom first); contacts within 1.17 times their covalent radii and 0.7 Å of both atoms' shortest: O–Sc 6.1 per nm² at 2.19–2.21 Å, Ca–N 6.1 per nm² at 2.76–2.78 Å, Ca–Al 6.1 per nm² at 3.14–3.41 Å", "structure": {"cell_A": [[3.322, 0.0, 0.0], [0.0, 9.868, 0.0], [0.0, 0.0, 56.0]], "symbols": "Sc N Al N N Al N Sc Sc N Al N N Al N Sc Sc N Al N N Al N Sc Sc N Al N N Al N Sc Sc N Al N N Al N Sc Sc N Al N N Al N Sc Sc N Al N N Al N Sc Sc N Al N N Al N Sc Ca O Ca O Ca O Ca O Ca O Ca O Ca O Ca O Ca O Ca O Ca O Ca O Ca O Ca O Ca O Ca O Ca O Ca O Ca O Ca O Ca O Ca O Ca O Ca O", "substrate_atoms": 64, "positions_from_the_learned_potential_A": [[3.32, 9.84, 7.58], [3.32, 2.86, 7.6], [1.65, 2.43, 8.44], [1.65, 0.51, 8.58], [1.66, 2.97, 10.25], [1.66, 4.84, 10.37], [3.32, 0.31, 11.28], [3.32, 2.47, 11.32], [0.0, 0.0, 13.39], [0.0, 2.77, 13.44], [1.66, 2.38, 14.37], [1.66, 0.5, 14.49], [1.66, 2.96, 16.14], [1.66, 4.84, 16.26], [0.0, 0.31, 17.19], [0.0, 2.47, 17.23], [0.0, 0.0, 19.31], [0.0, 2.77, 19.36], [1.66, 2.38, 20.28], [1.66, 0.5, 20.4], [1.66, 2.96, 22.05], [1.66, 4.84, 22.17], [0.0, 0.31, 23.1], [0.0, 2.47, 23.15], [0.0, 0.01, 25.19], [0.0, 2.8, 25.29], [1.66, 2.45, 26.23], [1.66, 0.57, 26.22], [1.66, 2.96, 28.1], [1.66, 4.93, 28.18], [0.0, 0.19, 28.86], [3.32, 2.24, 29.07], [3.32, 4.9, 7.58], [3.32, 7.8, 7.6], [1.65, 7.37, 8.44], [1.65, 5.45, 8.58], [1.66, 7.9, 10.25], [1.66, 9.78, 10.37], [3.32, 5.24, 11.28], [3.32, 7.41, 11.32], [0.0, 4.94, 13.39], [0.0, 7.71, 13.44], [1.66, 7.31, 14.37], [1.66, 5.43, 14.49], [1.66, 7.9, 16.14], [1.66, 9.78, 16.26], [0.0, 5.24, 17.19], [0.0, 7.4, 17.23], [0.0, 4.94, 19.31], [0.0, 7.71, 19.36], [1.66, 7.31, 20.28], [1.66, 5.43, 20.4], [1.66, 7.9, 22.05], [1.66, 9.78, 22.17], [0.0, 5.24, 23.1], [0.0, 7.4, 23.15], [0.0, 4.94, 25.22], [0.0, 7.68, 25.25], [1.66, 7.25, 26.15], [1.66, 5.37, 26.33], [1.66, 7.91, 27.87], [1.66, 9.76, 27.92], [0.0, 5.47, 29.02], [3.32, 7.57, 28.97], [3.31, 8.13, 48.42], [1.64, 9.78, 48.38], [1.64, 9.78, 46.02], [3.3, 8.14, 46.01], [3.3, 8.14, 43.6], [1.64, 9.78, 43.6], [1.64, 9.78, 41.17], [3.3, 8.14, 41.17], [3.3, 8.14, 38.74], [1.64, 9.78, 38.74], [1.64, 9.78, 36.31], [3.3, 8.14, 36.31], [3.3, 8.13, 33.71], [1.64, 9.79, 33.65], [1.65, 9.8, 31.05], [3.31, 8.02, 31.13], [3.31, 4.85, 48.42], [1.64, 6.49, 48.38], [1.64, 6.49, 46.02], [3.3, 4.85, 46.01], [3.3, 4.85, 43.6], [1.64, 6.49, 43.6], [1.64, 6.49, 41.17], [3.3, 4.85, 41.17], [3.3, 4.85, 38.74], [1.64, 6.49, 38.74], [1.64, 6.49, 36.31], [3.3, 4.85, 36.31], [3.31, 4.89, 34.01], [1.64, 6.54, 33.89], [1.64, 6.25, 31.32], [3.3, 4.8, 31.85], [3.31, 1.56, 48.42], [1.64, 3.2, 48.38], [1.64, 3.2, 46.02], [3.3, 1.56, 46.01], [3.3, 1.56, 43.6], [1.64, 3.2, 43.6], [1.64, 3.2, 41.17], [3.3, 1.56, 41.17], [3.3, 1.56, 38.74], [1.64, 3.2, 38.74], [1.64, 3.2, 36.31], [3.3, 1.56, 36.31], [3.3, 1.53, 33.85], [1.64, 3.15, 33.96], [1.64, 3.32, 31.68], [3.3, 1.79, 31.21]], "relaxed_positions_A": [[3.32, 9.84, 7.58], [3.32, 2.86, 7.6], [1.65, 2.43, 8.44], [1.65, 0.51, 8.58], [1.66, 2.97, 10.25], [1.66, 4.84, 10.37], [3.32, 0.31, 11.28], [3.32, 2.47, 11.32], [0.0, 0.0, 13.39], [0.0, 2.77, 13.44], [1.66, 2.38, 14.37], [1.66, 0.5, 14.49], [1.66, 2.96, 16.14], [1.66, 4.84, 16.26], [0.0, 0.31, 17.19], [0.0, 2.47, 17.23], [0.0, 0.0, 19.31], [0.0, 2.77, 19.36], [1.66, 2.38, 20.28], [1.66, 0.5, 20.4], [1.66, 2.96, 22.05], [1.66, 4.84, 22.17], [0.0, 0.31, 23.1], [0.0, 2.47, 23.15], [0.0, 0.01, 25.19], [0.0, 2.8, 25.29], [1.66, 2.44, 26.23], [1.66, 0.56, 26.22], [1.66, 2.95, 28.1], [1.66, 4.92, 28.18], [0.0, 0.2, 28.86], [3.32, 2.24, 29.09], [3.32, 4.9, 7.58], [3.32, 7.8, 7.6], [1.65, 7.37, 8.44], [1.65, 5.45, 8.58], [1.66, 7.9, 10.25], [1.66, 9.78, 10.37], [3.32, 5.24, 11.28], [3.32, 7.41, 11.32], [0.0, 4.94, 13.39], [0.0, 7.71, 13.44], [1.66, 7.31, 14.37], [1.66, 5.43, 14.49], [1.66, 7.9, 16.14], [1.66, 9.78, 16.26], [0.0, 5.24, 17.19], [0.0, 7.4, 17.23], [0.0, 4.94, 19.31], [0.0, 7.71, 19.36], [1.66, 7.31, 20.28], [1.66, 5.43, 20.4], [1.66, 7.9, 22.05], [1.66, 9.78, 22.17], [0.0, 5.24, 23.1], [0.0, 7.4, 23.15], [0.0, 4.93, 25.23], [0.0, 7.69, 25.25], [1.66, 7.25, 26.16], [1.66, 5.37, 26.33], [1.66, 7.91, 27.88], [1.66, 9.76, 27.93], [0.0, 5.47, 29.02], [3.32, 7.57, 28.98], [3.31, 8.13, 48.44], [1.64, 9.78, 48.4], [1.65, 9.78, 46.04], [3.31, 8.13, 46.02], [3.31, 8.13, 43.62], [1.64, 9.78, 43.62], [1.64, 9.78, 41.19], [3.31, 8.13, 41.19], [3.31, 8.13, 38.76], [1.64, 9.78, 38.76], [1.64, 9.78, 36.32], [3.31, 8.13, 36.32], [3.31, 8.12, 33.72], [1.65, 9.79, 33.66], [1.65, 9.81, 31.07], [3.31, 8.01, 31.14], [3.31, 4.84, 48.44], [1.64, 6.49, 48.4], [1.65, 6.49, 46.04], [3.31, 4.84, 46.02], [3.31, 4.84, 43.62], [1.64, 6.49, 43.62], [1.64, 6.49, 41.19], [3.31, 4.84, 41.19], [3.31, 4.84, 38.76], [1.64, 6.49, 38.76], [1.64, 6.49, 36.32], [3.31, 4.84, 36.32], [3.31, 4.89, 34.03], [1.64, 6.54, 33.91], [1.65, 6.25, 31.32], [3.31, 4.79, 31.87], [3.31, 1.55, 48.44], [1.64, 3.2, 48.4], [1.65, 3.2, 46.04], [3.31, 1.56, 46.02], [3.31, 1.56, 43.62], [1.64, 3.2, 43.62], [1.64, 3.2, 41.19], [3.31, 1.56, 41.19], [3.31, 1.56, 38.76], [1.64, 3.2, 38.76], [1.64, 3.2, 36.32], [3.31, 1.56, 36.32], [3.31, 1.52, 33.87], [1.64, 3.15, 33.98], [1.65, 3.31, 31.71], [3.31, 1.78, 31.23]], "largest_force_eV_per_A": 0.029}, "run_times": ["structure search with the learned potential PET-MAD and D3 (112 atoms): 199 s on 16 vCPUs (Intel Xeon).", "r²SCAN+rVV10 potentials and edges of a bulk crystal in our DFT code, 2 runs (2 to 8 atoms): 4 s each on 16 vCPUs (AMD EPYC).", "HSE06 band edges of a bulk crystal in our DFT code, 2 runs (2 to 8 atoms): 5 to 9 s each on 16 vCPUs (AMD EPYC).", "r²SCAN+rVV10 relaxation of a slab in our DFT code, 3 runs (48 to 112 atoms): 31 to 168 s each on 16 vCPUs (AMD EPYC).", "r²SCAN+rVV10 single point of a slab in our DFT code, 3 runs (48 to 112 atoms): 20 to 97 s each on 16 vCPUs (AMD EPYC)."]}